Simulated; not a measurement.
{"formula": "K2Li2GeO4", "space_group": "P-1", "property": "Bader charges", "method": {"name": "r²SCAN, with Bader's analysis of the density", "program": "our DFT code", "known_error": "In our tests on over 100 crystals, our DFT code's and VASP's mean charges of an element differed by 0.01 e in the median, and by about 0.3 e at most, in perchlorates, where our DFT code's match a calculation with all the electrons."}, "notes": ["Sites are numbered by element in the order of the structure's list, and are given only where an element's atoms differ by 0.05 e or more.", "A Bader charge is not an oxidation state: in a salt it's usually smaller, and in an alloy it also counts how the atoms share the space.", "Our own script averages the atoms' charges, and gives any maximum of the density on a bond between two like atoms of a non-metal or metalloid to those atoms.", "The remaining notes are on the crystal's structure and ground state.", "The gap in r²SCAN is typically 20 to 30% too narrow, by our tests."], "values": {"mean_charges_e": {"K": 0.84, "Li": 0.88, "Ge": 2.35, "O": -1.45}, "charges_of_unlike_sites_e": {"O1": -1.48, "O2": -1.38, "O3": -1.49, "O4": -1.46}, "mean_basin_volumes_Å3": {"K": 19.3, "Li": 2.9, "Ge": 8.2, "O": 18.0}}, "structure": {"cell": {"a": 5.513, "b": 5.659, "c": 8.49, "alpha": 82.73, "beta": 72.33, "gamma": 83.05}, "sites": [["K", "2i", 0.0284, 0.1524, 0.2689], ["K", "2i", 0.2837, 0.7269, 0.0247], ["Li", "2i", 0.1947, 0.5921, 0.4192], ["Li", "2i", 0.4245, 0.1856, 0.4392], ["Ge", "2i", 0.3523, 0.311, 0.735], ["O", "2i", 0.1269, 0.3598, 0.6197], ["O", "2i", 0.2238, 0.1967, 0.9389], ["O", "2i", 0.3907, 0.8723, 0.3905], ["O", "2i", 0.4973, 0.4286, 0.2687]], "relaxed_in": "r²SCAN", "starting_structure": "a guess, made by putting other elements into another crystal's structure, and relaxing or resizing it with learned potentials"}, "ground_state": {"method": "r²SCAN", "program": "our DFT code", "energy_above_hull_meV_per_atom": 2, "magnetic_order": "none"}, "run_times": {"this_property": ["Our DFT code, r²SCAN single point with Bader charges (18 atoms, 196 k-points): 24 s on 16 vCPUs (Intel Xeon)."]}}